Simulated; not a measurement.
{"material": "Pnma TiSi(001) on P4₂/mnm MgF₂(110)", "family": "metals on semiconductors and insulators", "design": {"substrate": "MgF2", "film": "TiSi", "fit": 1}, "method": "One abrupt interface between two stoichiometric slabs in vacuum, at 0 K, with the film strained to the substrate. Indices are on the axes of each space group's standard setting. Each crystal was relaxed beforehand in r²SCAN+rVV10 in VASP. The learned potential PET-MAD ranked its faces and endings, and with D3 chose the arrangement, and but for magnetic metals and some other magnets set the film's thinning and inner displacements and each slab's far face, which DFT holds as they are. r²SCAN+rVV10 in our DFT code (PAW, 480 eV, dipole correction) relaxed up to 6 Å on each side of the interface, and the same atoms of each slab alone, for up to three pairs of endings. The values are those of the pair with the highest work of separation less the cost of its two cuts, which is the potential's less what the bare slabs gain in DFT. Band edges are those of the unstrained bulk crystals in HSE06, plus any spin–orbit shift from r²SCAN in VASP, lined up by the atoms' potentials in each slab's middle, and followed to the interface along any field there.", "check_against_measurements": {"summary": "The barriers were compared with published measurements on 249 pairs, whatever face was measured and with a pair's two barriers related by its measured gap, and were 0.45 eV off for electrons and 0.53 for holes (root mean square), with the largest misses on wide gaps. Their differences between two substrates under one metal beat predicting none, though for electrons only narrowly without the gaps of over 5 eV, but those between two metals on one substrate didn't: they were 0.44 eV off against 0.38, though 70% of those measured at 0.2 eV or more had the right sign. The works were compared with those of 62 pairs, mostly from liquid drops on ceramics or glass and then raised by 28% (the median by which the solid metals' calculated surface energies exceed their liquids' measured surface tensions), and were 0.76 J/m² too high on average, most of all on nitrides, SiC and diamond, and their differences were worse than predicting none (1.04 against 0.54 J/m²). The dipole is unchecked. Where two metals' barriers were calculated to differ by 0.65 eV or more, the measured difference was typically a third of that, so a ranking of metals is the calculation's, and may not hold in real contacts. The 25 electron barriers that were calculated at 0.6 eV or less, with 1.5 eV or more for holes, were 0.5 eV too low on average. About a fifth of the library was added after this comparison: most of its magnets, ordered alloys and semimetals, every crystal of over 24 atoms, and those with Pr, Nd or a noble gas. Eleven electron barriers with those metals, seven of them Cr's, were then 0.77 eV off, or 0.43 without Cr on BN, which was 2.2 eV too low. Three more were stopped unfinished.", "properties": {"electron barrier": {"bar": "missed, with an error in a change of substrate of 0.63 eV, against a bar of 0.40 and 1.31 for predicting no change", "least_change_taken_as_resolved": "0.65 eV"}, "hole barrier": {"bar": "missed, with an error in a change of substrate of 0.80 eV, against a bar of 0.40 and 1.71 for predicting no change", "least_change_taken_as_resolved": "0.8 eV"}}, "failed": {"a barrier's change between two metals on one substrate": "an error of 0.44 eV, against a bar of 0.40 and 0.38 for predicting no change", "work of separation": "an error in a change of 1.04 J/m², against a bar of 0.45 and 0.54 for predicting no change"}}, "known_limit": "Against measurements of liquid metals on crystals with a gap, this method's works of separation did worse than predicting no change. They are those of ideal, clean faces, and can be many times the measured ones, above all on diamond, SiC and nitrides.", "warnings": ["Nothing tests how far the two crystals would react in time, or whether this interface could be grown. Other faces, endings or oxygen contents can give very different values."], "substrate": {"formula": "MgF2", "space_group": "P4_2/mnm", "lattice_lengths_A": [4.586, 4.586, 3.027], "face": "(110)", "cells_in_the_ending": 1, "outer_planes_before_relaxing": "F, Mg₂F₂ at 1.3 Å, F at 2.6 Å", "on_the_relaxed_bare_face": "each element's outermost atom lies at a depth of 0.0 Å for F and 1.1 Å for Mg", "hse06_gap_eV": 9.63, "r2scan_rvv10_gap_without_spin_orbit_coupling_eV": 8.14, "spin_orbit_coupling_included": false, "bare_ionisation_energy_eV": 11.38, "bare_electron_affinity_eV": 1.74}, "film": {"formula": "TiSi", "space_group": "Pnma", "lattice_lengths_A": [6.5, 3.627, 4.988], "face": "(001)", "cells_in_the_ending": 1, "outer_planes_before_relaxing": "TiSi, TiSi at 1.2 Å, TiSi at 2.5 Å", "on_the_relaxed_bare_face": "each element's outermost atom lies at a depth of 0.0 Å for Si and 0.1 Å for Ti", "note": "The lattice lengths are the unstrained crystal's, and the bare levels the strained film's.", "bare_work_function_eV": 3.99}, "fit": "4 cells of TiSi(001) on 5 of MgF₂(110), with [100] along [1-10], in 98.2 Å² and 260 atoms; the film is strained by +4.3% and −0.2% in the plane and −0.8% along its normal", "values": {"electron_barrier_eV": 2.39, "hole_barrier_eV": 7.24, "work_of_separation_J_per_m2": 0.98, "shortest_distance_across_A": 2.05, "interface_dipole_eV": -0.15}, "standard_errors": {}, "definitions": {"electron_barrier_eV": "The substrate's conduction edge less the Fermi level.", "hole_barrier_eV": "The Fermi level less the substrate's valence edge.", "work_of_separation_J_per_m2": "The energy to part the interface into two relaxed slabs, with the film still strained.", "shortest_distance_across_A": "The shortest distance between an atom of the substrate and one of the film.", "interface_dipole_eV": "How far joining raises the film's levels against the substrate's, from where a common vacuum level puts them."}, "search": ["the learned potential PET-MAD, with D3's dispersion, relaxed 32 placings, and has a work of separation of 1.16 J/m² for this one", "MgF₂ ends, before relaxing and in one cell of its face, in F, Mg₂F₂ at 1.3 Å, F at 2.6 Å", "TiSi ends, before relaxing and in one cell of its face, in TiSi, TiSi at 1.2 Å, TiSi at 2.5 Å"], "other_endings": [], "bonding": "shortest distance across 2.05 Å (Ti–F, the film's atom first); contacts within 1.17 times their covalent radii and 0.7 Å of both atoms' shortest: Ti–F 5.1 per nm² at 2.05–2.35 Å", "structure": {"cell_A": [[0.0, 6.486, 0.0], [-15.133, 0.0, 0.0], [0.0, 0.0, 44.8]], "symbols": "F Mg Mg F F F F Mg Mg F F F F Mg Mg F F F F Mg Mg F F F F Mg Mg F F F F Mg Mg F F F F Mg Mg F F F F Mg Mg F F F F Mg Mg F F F F Mg Mg F F F F Mg Mg F F F F Mg Mg F F F F Mg Mg F F F F Mg Mg F F F F Mg Mg F F F F Mg Mg F F F F Mg Mg F F F F Mg Mg F F F F Mg Mg F F F F Mg Mg F F F F Mg Mg F F F F Mg Mg F F F F Mg Mg F F F F Mg Mg F F F F Mg Mg F F F F Mg Mg F F F F Mg Mg F F F F Mg Mg F F F F Mg Mg F F F F Mg Mg F F F Ti Si Si Ti Ti Si Si Ti Ti Si Si Ti Ti Si Si Ti Ti Si Si Ti Ti Si Si Ti Ti Si Si Ti Ti Si Si Ti Ti Si Si Ti Ti Si Si Ti Ti Si Si Ti Ti Si Si Ti Ti Si Si Ti Ti Si Si Ti Ti Si Si Ti Ti Si Si Ti Ti Si Si Ti Ti Si Si Ti Ti Si Si Ti Ti Si Si Ti", "substrate_atoms": 180, "positions_from_the_learned_potential_A": [[-12.11, 0.01, 6.65], [-12.1, 3.24, 8.05], [-10.6, 0.0, 7.8], [-10.59, 2.02, 7.85], [-10.59, 4.47, 7.83], [-12.11, 6.48, 9.2], [-12.11, 3.25, 9.96], [-12.11, 0.0, 11.18], [-10.59, 3.24, 11.26], [-10.59, 5.2, 11.22], [-10.59, 1.29, 11.21], [-12.11, 3.24, 12.51], [-12.11, 0.0, 13.19], [-12.11, 3.24, 14.47], [-10.59, 0.0, 14.47], [-10.59, 1.96, 14.47], [-10.59, 4.52, 14.47], [-12.11, 0.0, 15.75], [-12.11, 3.24, 16.43], [-12.11, 0.0, 17.71], [-10.59, 3.24, 17.71], [-10.59, 5.21, 17.71], [-10.59, 1.28, 17.71], [-12.11, 3.24, 18.99], [-12.11, 0.0, 19.68], [-12.11, 3.24, 20.91], [-10.59, 6.48, 20.95], [-10.59, 1.96, 21.01], [-10.59, 4.52, 20.96], [-12.12, 6.45, 22.28], [-12.12, 3.34, 22.87], [-12.11, 0.06, 24.25], [-10.59, 3.33, 24.04], [-10.59, 5.29, 24.31], [-10.6, 1.33, 24.15], [-11.94, 3.19, 25.41], [-9.08, 0.01, 6.65], [-9.08, 3.24, 8.05], [-7.57, 0.0, 7.8], [-7.56, 2.02, 7.85], [-7.56, 4.47, 7.83], [-9.08, 6.48, 9.2], [-9.08, 3.25, 9.96], [-9.08, 0.0, 11.18], [-7.57, 3.24, 11.26], [-7.57, 5.2, 11.22], [-7.57, 1.29, 11.21], [-9.08, 3.24, 12.51], [-9.08, 0.0, 13.19], [-9.08, 3.24, 14.47], [-7.57, 0.0, 14.47], [-7.57, 1.96, 14.47], [-7.57, 4.52, 14.47], [-9.08, 0.0, 15.75], [-9.08, 3.24, 16.43], [-9.08, 0.0, 17.71], [-7.57, 3.24, 17.71], [-7.57, 5.21, 17.71], [-7.57, 1.28, 17.71], [-9.08, 3.24, 18.99], [-9.08, 0.0, 19.68], [-9.07, 3.24, 20.91], [-7.57, 6.48, 20.95], [-7.56, 1.95, 21.01], [-7.56, 4.52, 20.95], [-9.07, 6.45, 22.27], [-9.06, 3.34, 22.86], [-9.08, 0.07, 24.24], [-7.64, 3.29, 24.18], [-7.57, 5.26, 24.39], [-7.55, 1.31, 24.16], [-9.23, 3.19, 25.4], [-6.06, 0.01, 6.65], [-6.05, 3.24, 8.05], [-4.54, 0.0, 7.8], [-4.54, 2.02, 7.85], [-4.54, 4.47, 7.83], [-6.06, 6.48, 9.2], [-6.05, 3.25, 9.96], [-6.05, 0.0, 11.18], [-4.54, 3.24, 11.26], [-4.54, 5.2, 11.22], [-4.54, 1.29, 11.21], [-6.05, 3.24, 12.51], [-6.05, 0.0, 13.19], [-6.05, 3.24, 14.47], [-4.54, 0.0, 14.47], [-4.54, 1.96, 14.47], [-4.54, 4.52, 14.47], [-6.05, 0.0, 15.75], [-6.05, 3.24, 16.43], [-6.05, 0.0, 17.71], [-4.54, 3.24, 17.71], [-4.54, 5.21, 17.71], [-4.54, 1.28, 17.71], [-6.05, 3.24, 18.99], [-6.05, 0.0, 19.68], [-6.05, 3.24, 20.95], [-4.54, 6.47, 20.95], [-4.54, 1.95, 21.04], [-4.54, 4.51, 20.97], [-6.05, 6.42, 22.27], [-6.08, 3.34, 22.95], [-6.06, 0.03, 24.23], [-4.58, 3.25, 24.22], [-4.55, 5.22, 24.42], [-4.54, 1.28, 24.12], [-6.21, 3.12, 25.48], [-3.03, 0.01, 6.65], [-3.02, 3.24, 8.05], [-1.52, 0.0, 7.8], [-1.51, 2.02, 7.85], [-1.51, 4.47, 7.83], [-3.03, 6.48, 9.2], [-3.03, 3.25, 9.96], [-3.03, 0.0, 11.18], [-1.51, 3.24, 11.26], [-1.51, 5.2, 11.22], [-1.51, 1.29, 11.21], [-3.03, 3.24, 12.51], [-3.03, 0.0, 13.19], [-3.03, 3.24, 14.47], [-1.51, 0.0, 14.47], [-1.51, 1.96, 14.47], [-1.51, 4.52, 14.47], [-3.03, 0.0, 15.75], [-3.03, 3.24, 16.43], [-3.03, 0.0, 17.71], [-1.51, 3.24, 17.71], [-1.51, 5.21, 17.71], [-1.51, 1.28, 17.71], [-3.03, 3.24, 18.99], [-3.03, 0.0, 19.68], [-3.03, 3.24, 20.96], [-1.51, 6.47, 20.95], [-1.51, 1.95, 21.04], [-1.51, 4.51, 20.97], [-3.03, 6.41, 22.27], [-3.03, 3.33, 22.97], [-3.03, 0.01, 24.22], [-1.48, 3.25, 24.22], [-1.51, 5.22, 24.42], [-1.52, 1.28, 24.13], [-3.03, 3.07, 25.47], [-0.0, 0.01, 6.65], [-15.13, 3.24, 8.05], [-13.62, 0.0, 7.8], [-13.62, 2.02, 7.85], [-13.62, 4.47, 7.83], [-0.0, 6.48, 9.2], [-0.0, 3.25, 9.96], [-15.13, 0.0, 11.18], [-13.62, 3.24, 11.26], [-13.62, 5.2, 11.22], [-13.62, 1.29, 11.21], [0.0, 3.24, 12.51], [0.0, 0.0, 13.19], [0.0, 3.24, 14.47], [-13.62, 0.0, 14.47], [-13.62, 1.96, 14.47], [-13.62, 4.52, 14.47], [0.0, 0.0, 15.75], [0.0, 3.24, 16.43], [0.0, 0.0, 17.71], [-13.62, 3.24, 17.71], [-13.62, 5.21, 17.71], [-13.62, 1.28, 17.71], [0.0, 3.24, 18.99], [0.0, 0.0, 19.68], [-15.13, 3.24, 20.95], [-13.62, 6.48, 20.95], [-13.63, 1.95, 21.01], [-13.62, 4.52, 20.95], [-0.0, 6.42, 22.27], [-15.11, 3.34, 22.95], [-15.13, 0.02, 24.23], [-13.54, 3.29, 24.19], [-13.61, 5.25, 24.39], [-13.63, 1.31, 24.16], [-14.99, 3.11, 25.48], [-14.41, 5.46, 38.07], [-1.16, 3.8, 38.15], [-1.17, 0.63, 37.25], [-14.41, 2.46, 37.05], [-1.16, 4.75, 35.73], [-14.41, 0.07, 35.72], [-14.41, 3.29, 34.64], [-1.16, 1.49, 34.62], [-14.41, 5.66, 33.31], [-1.16, 3.84, 33.25], [-1.16, 0.6, 32.19], [-14.4, 2.41, 32.13], [-1.16, 4.73, 30.84], [-14.4, 0.04, 30.8], [-14.41, 3.31, 29.73], [-1.16, 1.5, 29.71], [-14.39, 5.71, 28.4], [-1.18, 3.91, 28.28], [-1.18, 0.53, 27.28], [-14.51, 2.29, 27.32], [-3.06, 5.46, 38.07], [-4.95, 3.8, 38.15], [-4.95, 0.63, 37.25], [-3.06, 2.46, 37.05], [-4.95, 4.75, 35.73], [-3.06, 0.07, 35.72], [-3.06, 3.29, 34.64], [-4.95, 1.49, 34.62], [-3.06, 5.66, 33.31], [-4.95, 3.84, 33.25], [-4.95, 0.6, 32.19], [-3.06, 2.4, 32.15], [-4.94, 4.72, 30.84], [-3.06, 0.05, 30.81], [-3.05, 3.3, 29.75], [-4.95, 1.5, 29.71], [-3.06, 5.7, 28.43], [-4.93, 3.91, 28.28], [-4.93, 0.53, 27.28], [-3.05, 2.28, 27.36], [-6.84, 5.46, 38.07], [-8.73, 3.8, 38.15], [-8.73, 0.63, 37.25], [-6.84, 2.46, 37.05], [-8.73, 4.75, 35.73], [-6.84, 0.07, 35.72], [-6.84, 3.29, 34.64], [-8.73, 1.49, 34.62], [-6.84, 5.66, 33.31], [-8.73, 3.84, 33.25], [-8.73, 0.6, 32.19], [-6.84, 2.41, 32.13], [-8.74, 4.71, 30.82], [-6.84, 0.04, 30.79], [-6.83, 3.31, 29.73], [-8.72, 1.51, 29.69], [-6.85, 5.71, 28.4], [-8.71, 3.89, 28.24], [-8.73, 0.61, 27.27], [-6.73, 2.3, 27.31], [-10.62, 5.46, 38.07], [-12.51, 3.8, 38.15], [-12.52, 0.63, 37.25], [-10.62, 2.46, 37.05], [-12.51, 4.75, 35.73], [-10.62, 0.07, 35.72], [-10.62, 3.29, 34.64], [-12.51, 1.49, 34.62], [-10.62, 5.66, 33.31], [-12.51, 3.84, 33.25], [-12.51, 0.6, 32.19], [-10.62, 2.42, 32.11], [-12.5, 4.71, 30.82], [-10.62, 0.04, 30.78], [-10.62, 3.3, 29.67], [-12.52, 1.51, 29.7], [-10.62, 5.72, 28.37], [-12.54, 3.89, 28.24], [-12.52, 0.61, 27.27], [-10.63, 2.4, 27.14]], "relaxed_positions_A": [[-12.11, 0.01, 6.65], [-12.1, 3.24, 8.05], [-10.6, 0.0, 7.8], [-10.59, 2.02, 7.85], [-10.59, 4.47, 7.83], [-12.11, 6.48, 9.2], [-12.11, 3.25, 9.96], [-12.11, 0.0, 11.18], [-10.59, 3.24, 11.26], [-10.59, 5.2, 11.22], [-10.59, 1.29, 11.21], [-12.11, 3.24, 12.51], [-12.11, 0.0, 13.19], [-12.11, 3.24, 14.47], [-10.59, 0.0, 14.47], [-10.59, 1.96, 14.47], [-10.59, 4.52, 14.47], [-12.11, 0.0, 15.75], [-12.11, 3.24, 16.43], [-12.11, 0.0, 17.71], [-10.59, 3.24, 17.71], [-10.59, 5.21, 17.71], [-10.59, 1.28, 17.71], [-12.11, 3.24, 18.99], [-12.11, 0.0, 19.68], [-12.12, 3.25, 20.92], [-10.59, 6.48, 20.99], [-10.59, 1.97, 20.99], [-10.59, 4.52, 20.93], [-12.12, 6.45, 22.28], [-12.13, 3.36, 22.85], [-12.11, 0.08, 24.3], [-10.59, 3.34, 24.03], [-10.59, 5.3, 24.29], [-10.6, 1.33, 24.08], [-11.92, 3.18, 25.4], [-9.08, 0.01, 6.65], [-9.08, 3.24, 8.05], [-7.57, 0.0, 7.8], [-7.56, 2.02, 7.85], [-7.56, 4.47, 7.83], [-9.08, 6.48, 9.2], [-9.08, 3.25, 9.96], [-9.08, 0.0, 11.18], [-7.57, 3.24, 11.26], [-7.57, 5.2, 11.22], [-7.57, 1.29, 11.21], [-9.08, 3.24, 12.51], [-9.08, 0.0, 13.19], [-9.08, 3.24, 14.47], [-7.57, 0.0, 14.47], [-7.57, 1.96, 14.47], [-7.57, 4.52, 14.47], [-9.08, 0.0, 15.75], [-9.08, 3.24, 16.43], [-9.08, 0.0, 17.71], [-7.57, 3.24, 17.71], [-7.57, 5.21, 17.71], [-7.57, 1.28, 17.71], [-9.08, 3.24, 18.99], [-9.08, 0.0, 19.68], [-9.07, 3.25, 20.92], [-7.57, 6.48, 20.98], [-7.56, 1.96, 20.98], [-7.56, 4.52, 20.92], [-9.07, 6.45, 22.28], [-9.06, 3.36, 22.85], [-9.08, 0.08, 24.3], [-7.65, 3.3, 24.2], [-7.57, 5.26, 24.36], [-7.55, 1.32, 24.11], [-9.25, 3.19, 25.39], [-6.06, 0.01, 6.65], [-6.05, 3.24, 8.05], [-4.54, 0.0, 7.8], [-4.54, 2.02, 7.85], [-4.54, 4.47, 7.83], [-6.06, 6.48, 9.2], [-6.05, 3.25, 9.96], [-6.05, 0.0, 11.18], [-4.54, 3.24, 11.26], [-4.54, 5.2, 11.22], [-4.54, 1.29, 11.21], [-6.05, 3.24, 12.51], [-6.05, 0.0, 13.19], [-6.05, 3.24, 14.47], [-4.54, 0.0, 14.47], [-4.54, 1.96, 14.47], [-4.54, 4.52, 14.47], [-6.05, 0.0, 15.75], [-6.05, 3.24, 16.43], [-6.05, 0.0, 17.71], [-4.54, 3.24, 17.71], [-4.54, 5.21, 17.71], [-4.54, 1.28, 17.71], [-6.05, 3.24, 18.99], [-6.05, 0.0, 19.68], [-6.05, 3.25, 20.97], [-4.54, 6.47, 20.98], [-4.54, 1.96, 21.01], [-4.54, 4.51, 20.95], [-6.05, 6.43, 22.28], [-6.08, 3.34, 22.95], [-6.05, 0.03, 24.27], [-4.59, 3.25, 24.25], [-4.54, 5.22, 24.38], [-4.53, 1.29, 24.09], [-6.22, 3.12, 25.49], [-3.03, 0.01, 6.65], [-3.02, 3.24, 8.05], [-1.52, 0.0, 7.8], [-1.51, 2.02, 7.85], [-1.51, 4.47, 7.83], [-3.03, 6.48, 9.2], [-3.03, 3.25, 9.96], [-3.03, 0.0, 11.18], [-1.51, 3.24, 11.26], [-1.51, 5.2, 11.22], [-1.51, 1.29, 11.21], [-3.03, 3.24, 12.51], [-3.03, 0.0, 13.19], [-3.03, 3.24, 14.47], [-1.51, 0.0, 14.47], [-1.51, 1.96, 14.47], [-1.51, 4.52, 14.47], [-3.03, 0.0, 15.75], [-3.03, 3.24, 16.43], [-3.03, 0.0, 17.71], [-1.51, 3.24, 17.71], [-1.51, 5.21, 17.71], [-1.51, 1.28, 17.71], [-3.03, 3.24, 18.99], [-3.03, 0.0, 19.68], [-3.03, 3.24, 20.98], [-1.51, 6.47, 20.98], [-1.51, 1.96, 21.01], [-1.51, 4.51, 20.95], [-3.03, 6.41, 22.27], [-3.03, 3.33, 22.97], [-3.03, 0.01, 24.25], [-1.47, 3.25, 24.25], [-1.51, 5.22, 24.38], [-1.52, 1.29, 24.09], [-3.03, 3.06, 25.49], [-0.0, 0.01, 6.65], [-15.13, 3.24, 8.05], [-13.62, 0.0, 7.8], [-13.62, 2.02, 7.85], [-13.62, 4.47, 7.83], [-0.0, 6.48, 9.2], [-0.0, 3.25, 9.96], [-15.13, 0.0, 11.18], [-13.62, 3.24, 11.26], [-13.62, 5.2, 11.22], [-13.62, 1.29, 11.21], [0.0, 3.24, 12.51], [0.0, 0.0, 13.19], [0.0, 3.24, 14.47], [-13.62, 0.0, 14.47], [-13.62, 1.96, 14.47], [-13.62, 4.52, 14.47], [0.0, 0.0, 15.75], [0.0, 3.24, 16.43], [0.0, 0.0, 17.71], [-13.62, 3.24, 17.71], [-13.62, 5.21, 17.71], [-13.62, 1.28, 17.71], [0.0, 3.24, 18.99], [0.0, 0.0, 19.68], [-15.14, 3.25, 20.97], [-13.62, 6.48, 20.98], [-13.63, 1.96, 20.98], [-13.63, 4.52, 20.92], [-0.0, 6.42, 22.28], [-15.11, 3.34, 22.95], [-15.14, 0.03, 24.27], [-13.53, 3.29, 24.2], [-13.62, 5.26, 24.36], [-13.64, 1.32, 24.11], [-14.98, 3.11, 25.49], [-14.4, 5.46, 38.1], [-1.16, 3.8, 38.18], [-1.16, 0.62, 37.28], [-14.4, 2.45, 37.08], [-1.16, 4.75, 35.75], [-14.4, 0.07, 35.75], [-14.4, 3.29, 34.67], [-1.16, 1.48, 34.64], [-14.4, 5.66, 33.34], [-1.16, 3.84, 33.27], [-1.16, 0.6, 32.22], [-14.4, 2.4, 32.16], [-1.16, 4.72, 30.85], [-14.39, 0.04, 30.8], [-14.41, 3.3, 29.75], [-1.16, 1.48, 29.72], [-14.39, 5.69, 28.4], [-1.18, 3.84, 28.29], [-1.17, 0.51, 27.26], [-14.51, 2.26, 27.32], [-3.05, 5.46, 38.1], [-4.94, 3.8, 38.18], [-4.94, 0.62, 37.28], [-3.05, 2.45, 37.08], [-4.94, 4.75, 35.75], [-3.05, 0.07, 35.75], [-3.05, 3.29, 34.67], [-4.94, 1.48, 34.64], [-3.05, 5.66, 33.34], [-4.94, 3.84, 33.27], [-4.94, 0.6, 32.22], [-3.05, 2.4, 32.17], [-4.94, 4.72, 30.85], [-3.05, 0.04, 30.81], [-3.05, 3.29, 29.78], [-4.95, 1.48, 29.72], [-3.05, 5.68, 28.43], [-4.92, 3.84, 28.29], [-4.93, 0.51, 27.26], [-3.05, 2.24, 27.36], [-6.84, 5.46, 38.1], [-8.73, 3.8, 38.18], [-8.73, 0.62, 37.28], [-6.84, 2.45, 37.08], [-8.73, 4.75, 35.75], [-6.83, 0.07, 35.75], [-6.83, 3.29, 34.67], [-8.72, 1.48, 34.64], [-6.83, 5.66, 33.34], [-8.73, 3.84, 33.27], [-8.73, 0.6, 32.22], [-6.84, 2.4, 32.16], [-8.73, 4.71, 30.83], [-6.84, 0.04, 30.8], [-6.83, 3.3, 29.75], [-8.72, 1.49, 29.7], [-6.85, 5.7, 28.4], [-8.7, 3.84, 28.25], [-8.73, 0.61, 27.25], [-6.73, 2.27, 27.31], [-10.62, 5.46, 38.1], [-12.51, 3.8, 38.18], [-12.51, 0.62, 37.28], [-10.62, 2.45, 37.08], [-12.51, 4.75, 35.75], [-10.62, 0.07, 35.75], [-10.62, 3.29, 34.67], [-12.51, 1.48, 34.64], [-10.62, 5.66, 33.34], [-12.51, 3.84, 33.27], [-12.51, 0.6, 32.22], [-10.62, 2.42, 32.13], [-12.5, 4.71, 30.83], [-10.62, 0.04, 30.79], [-10.62, 3.3, 29.68], [-12.51, 1.49, 29.7], [-10.62, 5.72, 28.38], [-12.54, 3.84, 28.25], [-12.51, 0.61, 27.25], [-10.63, 2.39, 27.12]], "largest_force_eV_per_A": 0.042}, "run_times": ["structure search with the learned potential PET-MAD and D3 (260 atoms): 355 s on 16 vCPUs (Intel Xeon).", "r²SCAN+rVV10 potentials and edges of a bulk crystal in our DFT code (6 atoms): 3 s on 16 vCPUs (AMD EPYC).", "HSE06 band edges of a bulk crystal in our DFT code (6 atoms): 5 s on 16 vCPUs (Intel Xeon).", "r²SCAN+rVV10 relaxation of a slab in our DFT code, 3 runs (80 to 260 atoms): 122 to 1,864 s each on 16 vCPUs (Intel Xeon).", "r²SCAN+rVV10 single point of a slab in our DFT code, 3 runs (80 to 260 atoms): 50 to 1,395 s each on 16 vCPUs (Intel Xeon)."]}